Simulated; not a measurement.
{"formula": "FrK2PtO2", "space_group": "Pnnm", "property": "magnetic ground state among collinear orders", "method": {"name": "r²SCAN", "program": "dft", "known_error": "On insulators without a U in our tests, it told rightly whether a magnet has a net moment or is an antiferromagnet in 124 of 135, missed measured ordered moments by 0.4 μB on average, and gave an order to 9 of 22 that really have none."}, "notes": ["The moments are spins alone, and a site's is that within a sphere whose radius is about 0.4 of its atom's shortest bond.", "The values with spin–orbit coupling rest on a further run, with no atom moved and the spins started along c. All the others leave it out.", "Nearly all the compounds of Fr from which the hull is built are copies of like elements' compounds, so a missing competing phase is likelier than usual.", "The magnetic orders were compared without spin–orbit coupling, which is strong on Pt, and can change which is lowest."], "caution": "Some of these results are doubtful; see the notes after them.", "values": {"magnetic_order": "ferromagnetic", "kind_of_order_is_decided_in_this_method": false, "net_moment_μB_per_formula_unit": 1.0, "magnetisation_T": 0.077, "site_moments_μB": {"Pt": 0.4, "O": 0.21}, "with_spin_orbit": {"sizes_of_spin_moments_μB": {"Pt": 0.33, "O": 0.18}, "net_spin_moment_μB_per_formula_unit": 0.84}, "without_it_on_the_same_k_points": {"sizes_of_spin_moments_μB": {"Pt": 0.4, "O": 0.21}, "net_spin_moment_μB_per_formula_unit": 1.0}, "list_of_orders": [{"order": "spins opposed in all of the Pt–Pt pairs at 4.72 Å, all at 6.09 Å and half at 6.50 Å", "energy_meV_per_magnetic_atom": -0.1}, {"order": "spins opposed in none of the Pt–Pt pairs at 4.72 Å, none at 6.09 Å and half at 6.50 Å", "energy_meV_per_magnetic_atom": 0.0}, {"order": "spins opposed in all of the Pt–Pt pairs at 4.72 Å, none at 6.09 Å and half at 6.50 Å", "energy_meV_per_magnetic_atom": 0.0}, {"order": "parallel spins", "energy_meV_per_magnetic_atom": 0}]}, "structure": {"cell": {"a": 6.087, "b": 10.478, "c": 4.719}, "sites": [["Fr", "2a", 0, 0, 0], ["K", "4g", 0.4469, 0.2191, 0], ["Pt", "2c", 0, 0.5, 0], ["O", "4g", 0.2096, 0.6394, 0]], "relaxed_in": "r²SCAN", "starting_structure": "a guess, made by putting other elements into another crystal's structure, with its cell estimated from like compounds, by learned potentials and a fit to DFT's volumes"}, "ground_state": {"method": "r²SCAN", "program": "dft", "energy_above_hull_meV_per_atom": 0}, "notes_on_the_results": {"notes": ["By their coarse meshes of k-points, the list's energies can be several meV off.", "The lowest orders that were compared lie within 1 meV per magnetic atom of each other, so in this method the crystal would order only below about 10 K, if at all, unless other pairs of spins couple more strongly.", "The magnetic order is undecided, since the lowest states are too close to rank with confidence. One of them has opposed spins and no net moment, and the values are for another.", "This is the lowest state found from seven collinear starts. The list's distances and energies, per Pt, are from rougher runs with fewer k-points, on the structure relaxed from parallel spins. The differences below zero are too small for those runs to tell, and the lowest had no final run. The gap depends on the order: in r²SCAN and on the same k-points, another state, with opposed spins and no net moment, has a gap that is 0.05 eV wider. The list leaves out further states, from +0.1 up.", "Without a U, the gap in r²SCAN of a compound with moments on an open d shell can be several times too narrow."]}}